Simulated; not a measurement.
{"property": "wetting of a surface by a metal: the energies of its first pseudomorphic layers", "metal": "Ag", "substrate": "Au(110)", "series": ["Whole layers on Au(110), by the metal", "Whole layers of Ag, by the substrate"], "slab": "The slab was cut from the bulk crystal, and its lowest 3 atoms are held. Its cell has 11 atoms.", "method": "Plane-wave PAW DFT, with a dipole correction, a 17×12 k-mesh shifted off Γ and 0.15 eV of Gaussian smearing, from which the energies are extrapolated to none. r²SCAN+rVV10 (cutoff 450 eV) chose the structures. PBEsol (420 eV), rev-vdW-DF2 (420 eV) and RPBE (420 eV) relaxed those again wherever they give a value, with no wider search. Each of these has its own lattice constant. In the DFT code each final energy had a search for lower electronic states with collinear spins, which doesn't try every magnetic order. There is no spin–orbit, zero-point or thermal term, and no vibrations were calculated. The free atom is in each method's lowest state, which needn't be the real atom's.", "search": "Each layer has one atom in the face's smallest cell. It was relaxed from each deep hollow of the best stack so far. The stacks of two and three were also built whole on the clean slab, with each layer in either of its two deepest places, and relaxed. Each method then relaxed the best again from a shifted start with no symmetry, while the other places may be saddles. The buried layer began as the first, with its atom and the substrate's top one swapped. The face's smallest cell allows nothing with a longer period, such as a slightly denser or looser layer, a dislocation, a ripple, or an alloy or antiferromagnetic order within a layer, any of which could lie lower. The clean face is unreconstructed too, which favours wetting where the real one reconstructs.", "definitions": "A layer's energy is the best stack's with it less the best without it, for each atom, over the unstrained bulk metal. If the first is negative, a whole layer is lower than large islands on this bare surface, so the metal wets it in equilibrium. If it's positive, this pseudomorphic layer alone doesn't wet.", "known_errors": "This method missed our own mark against measurements. In r²SCAN+rVV10 the first layer's sign gave the observed growth in 29 of 35 pairs, and wrongly said 'wets' in 1 and 'does not wet' in 5, while guessing that metals alone are wetted gets 29. Most of the latter misses are cobalt's. Real growth needn't be in equilibrium, and no nitride or carbide was among those pairs. On twelve of their own faces, metals' layers, which should be zero, were within 0.04 eV of it (about 1% of their cohesive energies). The smallest cell can hold a layer that isn't stable. ", "layers'_energies_over_the_bulk_metal_eV": {"layer 1": {"r²SCAN+rVV10": -0.16, "PBEsol": -0.13, "rev-vdW-DF2": -0.13, "RPBE": -0.1}, "layer 2": {"r²SCAN+rVV10": 0.03, "PBEsol": 0.04, "rev-vdW-DF2": 0.03, "RPBE": 0.03}, "layer 3": {"r²SCAN+rVV10": -0.05, "PBEsol": -0.03, "rev-vdW-DF2": -0.04, "RPBE": -0.03}}, "agreement_on_the_sign": {"layer 1": "all 4 methods agree", "layer 2": "too close to tell, as a value is within 0.04 eV of zero", "layer 3": "too close to tell, as a value is within 0.04 eV of zero"}, "first_layer's_change_of_the_surface_energy_J_per_m2": {"r²SCAN+rVV10": -0.22, "PBEsol": -0.18, "rev-vdW-DF2": -0.18, "RPBE": -0.13}, "first_layer's_binding_against_free_atoms_eV": {"r²SCAN+rVV10": 3.33, "PBEsol": 3.22, "rev-vdW-DF2": 2.9, "RPBE": 2.12}, "first_layer_buried_under_the_substrate's_top_layer_over_lying_on_it_eV": {"r²SCAN+rVV10": -0.01, "PBEsol": 0.02, "rev-vdW-DF2": -0.01, "RPBE": -0.03}, "free_atom's_unpaired_electrons": {"r²SCAN+rVV10": 1.0, "PBEsol": 1.0, "rev-vdW-DF2": 1.0, "RPBE": 1.0}, "bulk_metal_cohesive_energy_eV": {"r²SCAN+rVV10": 3.17, "PBEsol": 3.09, "rev-vdW-DF2": 2.77, "RPBE": 2.02}, "in_r²SCAN+rVV10": {"surface_cell_ang": [[2.9, 0.0], [0.0, 4.101]], "bulk_metal": "fcc, with a = 4.077 Å", "principal_strains_of_the_layers_percent": {"against its own fcc (110)": [0.6, 0.6]}, "clean_slab": {"work_function_eV": 4.99}, "with 1 layer": {"neighbours_beneath_from_the_first_layer_up": ["4 Au at 2.81 Å and 1 Au at 2.83 Å, and straight above Au at a depth of 2.83 Å"], "bader_charges_from_the_first_layer_up_e": [0.18], "Hirshfeld_moments_from_the_first_layer_up_muB": [0.0], "top_layer's_d_band_centre_within_-10_to_8_eV_of_the_Fermi_level_eV": -4.15, "work_function_eV": 4.25, "atoms_ang": ["Au 0.000 0.000 2.000", "Au 1.450 2.050 3.450", "Au 0.000 0.000 4.900", "Au 1.450 2.050 6.351", "Au 0.000 0.000 7.813", "Au 1.450 2.050 9.256", "Au 0.000 0.000 10.721", "Au 1.450 2.050 12.162", "Au 0.000 0.000 13.636", "Au 1.450 2.050 15.062", "Au 0.000 0.000 16.619", "Ag 1.450 2.050 17.888"]}, "with 2 layers": {"neighbours_beneath_from_the_first_layer_up": ["4 Au at 2.92 Å and 1 Au at 2.93 Å, and straight above Au at a depth of 2.93 Å", "1 Au at 2.81 Å and 4 Ag at 2.83 Å, and straight above Au at a depth of 2.81 Å"], "bader_charges_from_the_first_layer_up_e": [0.12, 0.03], "Hirshfeld_moments_from_the_first_layer_up_muB": [0.0, 0.0], "top_layer's_d_band_centre_within_-10_to_8_eV_of_the_Fermi_level_eV": -4.28, "work_function_eV": 4.19, "atoms_ang": ["Au 0.000 0.000 2.000", "Au 1.450 2.050 3.450", "Au 0.000 0.000 4.900", "Au 1.450 2.050 6.351", "Au 0.000 0.000 7.801", "Au 1.450 2.051 9.250", "Au 0.000 0.000 10.701", "Au 1.450 2.051 12.151", "Au 0.000 0.001 13.600", "Au 1.450 2.051 15.062", "Au 0.000 0.001 16.504", "Ag 1.450 2.051 17.996", "Ag 2.900 4.102 19.311"]}, "with 3 layers": {"neighbours_beneath_from_the_first_layer_up": ["4 Au at 2.88 Å and 1 Au at 2.89 Å, and straight above Au at a depth of 2.89 Å", "1 Au at 2.90 Å and 4 Ag at 2.93 Å, and straight above Au at a depth of 2.90 Å", "1 Ag at 2.81 Å and 4 Ag at 2.83 Å, and straight above Ag at a depth of 2.81 Å"], "bader_charges_from_the_first_layer_up_e": [0.16, 0.03, -0.01], "Hirshfeld_moments_from_the_first_layer_up_muB": [0.0, 0.0, 0.0], "top_layer's_d_band_centre_within_-10_to_8_eV_of_the_Fermi_level_eV": -4.28, "work_function_eV": 4.2, "atoms_ang": ["Au 0.000 0.000 2.000", "Au 1.450 2.050 3.450", "Au 0.000 0.000 4.900", "Au 1.449 2.050 6.349", "Au -0.001 0.000 7.812", "Au 1.448 2.051 9.256", "Au -0.003 0.001 10.718", "Au 1.446 2.051 12.163", "Au -0.004 0.001 13.627", "Au 1.446 2.052 15.073", "Au -0.004 0.001 16.559", "Ag 1.445 2.052 17.961", "Ag 2.895 4.102 19.462", "Ag 4.345 6.152 20.766"]}, "with the buried layer": {"top_atoms_ang": ["Au 0.000 0.000 13.642", "Au 1.450 2.050 15.046", "Ag 0.000 0.000 16.583", "Au 1.450 2.050 17.880"]}}, "run_times": ["r²SCAN+rVV10 relaxation of a bulk metal in the DFT code, 2 runs (1 atoms): 8 s each on 8 vCPUs (AMD EPYC).", "r²SCAN+rVV10 relaxation of a clean slab (11 atoms): 105 s on 16 vCPUs (AMD EPYC).", "r²SCAN+rVV10 relaxation of whole layers, with the search for lower states, in the DFT code, 18 runs (12 to 14 atoms): 190 to 1,032 s each on 8 vCPUs (AMD EPYC, AMD EPYC 9755, Intel Xeon).", "r²SCAN+rVV10 relaxation of whole layers from a shifted start, with no symmetry, in the DFT code, 6 runs (12 to 14 atoms): 105 to 306 s each on 8 vCPUs (AMD EPYC).", "PBEsol relaxation of a bulk metal in the DFT code, 2 runs (1 atoms): 7 to 8 s each on 8 vCPUs (AMD EPYC).", "PBEsol relaxation of a clean slab (11 atoms): 14 s on 16 vCPUs (AMD EPYC).", "PBEsol relaxation of whole layers, with the search for lower states, in the DFT code, 4 runs (12 to 14 atoms): 69 to 217 s each on 8 vCPUs (AMD EPYC).", "PBEsol relaxation of whole layers from a shifted start, with no symmetry, in the DFT code, 4 runs (12 to 14 atoms): 79 to 99 s each on 8 vCPUs (AMD EPYC).", "rev-vdW-DF2 relaxation of a bulk metal in the DFT code, 2 runs (1 atoms): 6 to 7 s each on 8 vCPUs (AMD EPYC).", "rev-vdW-DF2 relaxation of a clean slab (11 atoms): 14 s on 16 vCPUs (AMD EPYC).", "rev-vdW-DF2 relaxation of whole layers, with the search for lower states, in the DFT code, 4 runs (12 to 14 atoms): 94 to 236 s each on 8 vCPUs (AMD EPYC).", "rev-vdW-DF2 relaxation of whole layers from a shifted start, with no symmetry, in the DFT code, 4 runs (12 to 14 atoms): 48 to 117 s each on 8 vCPUs (AMD EPYC).", "RPBE relaxation of a bulk metal in the DFT code, 2 runs (1 atoms): 7 to 8 s each on 8 vCPUs (AMD EPYC).", "RPBE relaxation of a clean slab (11 atoms): 13 s on 16 vCPUs (AMD EPYC).", "RPBE relaxation of whole layers, with the search for lower states, in the DFT code, 4 runs (12 to 14 atoms): 76 to 277 s each on 8 vCPUs (AMD EPYC).", "RPBE relaxation of whole layers from a shifted start, with no symmetry, in the DFT code, 4 runs (12 to 14 atoms): 75 to 182 s each on 8 vCPUs (AMD EPYC).", "r²SCAN+rVV10 single point of a clean slab, with the search for lower states, in the DFT code (11 atoms): 83 s on 16 vCPUs (AMD EPYC).", "r²SCAN+rVV10 states of a free atom in the DFT code (1 atoms): 28 s on 8 vCPUs (AMD EPYC).", "PBEsol single point of a clean slab, with the search for lower states, in the DFT code (11 atoms): 58 s on 16 vCPUs (AMD EPYC).", "PBEsol states of a free atom in the DFT code (1 atoms): 9 s on 8 vCPUs (AMD EPYC).", "rev-vdW-DF2 single point of a clean slab, with the search for lower states, in the DFT code (11 atoms): 54 s on 16 vCPUs (AMD EPYC).", "rev-vdW-DF2 states of a free atom in the DFT code (1 atoms): 23 s on 8 vCPUs (AMD EPYC).", "RPBE single point of a clean slab, with the search for lower states, in the DFT code (11 atoms): 54 s on 16 vCPUs (AMD EPYC).", "RPBE states of a free atom in the DFT code (1 atoms): 10 s on 8 vCPUs (AMD EPYC)."]}